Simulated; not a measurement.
{"series": "Adsorption of compounds of C on 4H-SiC(0001), with one OH on each top Si atom", "what_changes": "the ligands", "about": "These values are gathered from the members' own records, and the series may have further members that aren't given here. A pair of members is compared in the methods that have both. The methods disagree on it if two put it in opposite orders, each by more than any stated margin, and it's otherwise too close to tell if one is within that margin. Signs are counted likewise. A percentage is null where the mean size is within the margin. Agreement between methods doesn't show that they're right.", "quantities": [{"quantity": "adsorption energy, in eV", "methods_and_checks": ["Plane-wave PAW DFT, with one adsorbate in a periodic slab's cell. A learned potential proposed the poses, r²SCAN+rVV10 relaxed the best, and the other functionals took its lowest structure, which they relaxed again on metals and left as it was elsewhere, so another form may be lower in them. Each value is for the lowest structure found in which the adsorbate stays whole, counted from the clean slab and the free adsorbate, and is negative for binding. A member that reacted in every start, or in effect in its lowest structure, is missing. Reactions weren't searched for and no barrier was calculated, so a member with no remark on a lower product may be only metastable too. Members can also differ in their cell, as each one's coverage shows, and unlike surfaces in their slab's thickness and in how fully they're ended."], "members": [{"member": "CH4", "note": "1.0 per nm²; no bond to the surface; its class is unchecked against measurements", "r²SCAN+rVV10": -0.13, "rev-vdW-DF2": -0.11, "RPBE-D3": -0.14, "HSE06-D3": -0.13, "ωB97M-V": -0.14}, {"member": "CHF3", "note": "1.0 per nm²; no bond to the surface; its class is unchecked against measurements", "r²SCAN+rVV10": -0.26, "rev-vdW-DF2": -0.19, "RPBE-D3": -0.2, "HSE06-D3": -0.2, "ωB97M-V": -0.25}, {"member": "CF4", "note": "1.0 per nm²; no bond to the surface; its class is unchecked against measurements", "r²SCAN+rVV10": -0.23, "rev-vdW-DF2": -0.16, "RPBE-D3": -0.14, "HSE06-D3": -0.14, "ωB97M-V": -0.21}], "agreement": {"margin": 0.05, "all methods": {"on_each_member's_sign": {"agree": 3, "disagree": 0}, "on_each_pair's_order": {"agree": 1, "disagree": 0, "too_close_to_tell": 2}}, "rev-vdW-DF2 against r²SCAN+rVV10": {"on_each_member's_sign": {"agree": 3, "disagree": 0}, "on_each_pair's_order": {"agree": 1, "disagree": 0, "too_close_to_tell": 2}, "mean_difference": 0.0533, "mean_absolute_difference_as_percent_of_the_mean_size": 25.8, "mean_absolute_difference_in_changes_between_members_as_percent_of_their_mean_size": 38.5}, "RPBE-D3 against r²SCAN+rVV10": {"on_each_member's_sign": {"agree": 3, "disagree": 0}, "on_each_pair's_order": {"agree": 1, "disagree": 0, "too_close_to_tell": 2}, "mean_difference": 0.0467, "mean_absolute_difference_as_percent_of_the_mean_size": 25.8, "mean_absolute_difference_in_changes_between_members_as_percent_of_their_mean_size": 76.9}, "HSE06-D3 against r²SCAN+rVV10": {"on_each_member's_sign": {"agree": 3, "disagree": 0}, "on_each_pair's_order": {"agree": 1, "disagree": 0, "too_close_to_tell": 2}, "mean_difference": 0.05, "mean_absolute_difference_as_percent_of_the_mean_size": 24.2, "mean_absolute_difference_in_changes_between_members_as_percent_of_their_mean_size": 69.2}, "ωB97M-V against r²SCAN+rVV10": {"on_each_member's_sign": {"agree": 3, "disagree": 0}, "on_each_pair's_order": {"agree": 2, "disagree": 0, "too_close_to_tell": 1}, "mean_difference": 0.00667, "mean_absolute_difference_as_percent_of_the_mean_size": 6.5, "mean_absolute_difference_in_changes_between_members_as_percent_of_their_mean_size": 23.1}}}]}